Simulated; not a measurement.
{"material": "V3B4", "structure_type": "space group Immm", "space_group": "Immm (71)", "method": "Plane-wave PAW DFT, on a perfect, fully ordered crystal. r²SCAN, PBEsol and RPBE each relaxed it at 0 K within its space group, and searched its primitive cell for a lower electronic or magnetic state. Each keeps its own lattice. The main method is r²SCAN, whose lattice and moments any further method takes, with no such search. Spin–orbit coupling is left out unless it's named. The values are thermal means at 295 K over the interpolated bands' Fermi surface, of both spins. ρλ is the resistivity times the mean free path if every state has the same path, and at equal specularity and reflection a lower one usually means that walls and grain boundaries cost less. Its mean is that of the mean conductivity. The ballistic conductance is per area of the named plane. Sheets are counted in the double-zone scheme where the space group sticks bands together. A separate HSE06 run did search for a lower state, and the doubts give its result. These values have no lab check of their own.", "conventional_cell_by_method": {"r²SCAN": {"a_A": 2.9674, "b_A": 3.0253, "c_A": 13.152}, "PBEsol": {"a_A": 2.9593, "b_A": 3.0051, "c_A": 13.1191}, "RPBE": {"a_A": 2.994, "b_A": 3.0602, "c_A": 13.2782}}, "primitive_cell_in_r²SCAN": {"vectors_A": [[-1.4837, 1.5126, 6.576], [1.4837, -1.5126, 6.576], [1.4837, 1.5126, -6.576]], "fractional_sites": [["V", 0.0, 0.0, 0.0], ["V", 0.1875, 0.6875, 0.5], ["V", 0.8125, 0.3125, 0.5], ["B", 0.4344, 0.4344, 0.0], ["B", 0.5656, 0.5656, 0.0], ["B", 0.3633, 0.8633, 0.5], ["B", 0.6367, 0.1367, 0.5]]}, "by_method": {"r²SCAN": {"rho_lambda_1e-16_ohm_m2": {"along a": 8.04, "along b": 10.0, "along c": 10.4, "mean": 9.37}, "ballistic_conductance_1e15_S_m2": {"(001)": 0.724, "(100)": 0.892, "(010)": 0.787, "(110)": 0.801, "(101)": 0.885, "(011)": 0.783, "(111)": 0.804, "mean over all planes": 0.801}, "area_of_both_spins_per_A2": 32.6, "mean_speed_1e5_m_s": 4.72, "states_per_eV_and_atom": 0.382}, "PBEsol": {"rho_lambda_1e-16_ohm_m2": {"along a": 7.79, "along b": 9.63, "along c": 9.94, "mean": 9.01}, "ballistic_conductance_1e15_S_m2": {"(001)": 0.756, "(100)": 0.925, "(010)": 0.816, "(110)": 0.83, "(101)": 0.918, "(011)": 0.814, "(111)": 0.833, "mean over all planes": 0.832}, "area_of_both_spins_per_A2": 33.9, "mean_speed_1e5_m_s": 4.6, "states_per_eV_and_atom": 0.403}, "RPBE": {"rho_lambda_1e-16_ohm_m2": {"along a": 8.0, "along b": 10.1, "along c": 10.4, "mean": 9.37}, "ballistic_conductance_1e15_S_m2": {"(001)": 0.723, "(100)": 0.895, "(010)": 0.784, "(110)": 0.802, "(101)": 0.888, "(011)": 0.781, "(111)": 0.805, "mean over all planes": 0.801}, "area_of_both_spins_per_A2": 32.6, "mean_speed_1e5_m_s": 4.34, "states_per_eV_and_atom": 0.43}, "r²SCAN with spin–orbit coupling": {"rho_lambda_1e-16_ohm_m2": {"along a": 8.05, "along b": 10.0, "along c": 10.5, "mean": 9.4}, "ballistic_conductance_1e15_S_m2": {"(001)": 0.72, "(100)": 0.89, "(010)": 0.785, "(110)": 0.8, "(101)": 0.883, "(011)": 0.781, "(111)": 0.802, "mean over all planes": 0.798}, "area_of_both_spins_per_A2": 32.5, "mean_speed_1e5_m_s": 4.71, "states_per_eV_and_atom": 0.383}, "LAK": {"rho_lambda_1e-16_ohm_m2": {"along a": 8.08, "along b": 10.1, "along c": 10.5, "mean": 9.44}, "ballistic_conductance_1e15_S_m2": {"(001)": 0.716, "(100)": 0.887, "(010)": 0.783, "(110)": 0.796, "(101)": 0.88, "(011)": 0.778, "(111)": 0.798, "mean over all planes": 0.795}, "area_of_both_spins_per_A2": 32.4, "mean_speed_1e5_m_s": 4.79, "states_per_eV_and_atom": 0.374}, "TASK": {"rho_lambda_1e-16_ohm_m2": {"along a": 8.07, "along b": 10.2, "along c": 10.5, "mean": 9.44}, "ballistic_conductance_1e15_S_m2": {"(001)": 0.717, "(100)": 0.886, "(010)": 0.779, "(110)": 0.795, "(101)": 0.88, "(011)": 0.774, "(111)": 0.798, "mean over all planes": 0.794}, "area_of_both_spins_per_A2": 32.4, "mean_speed_1e5_m_s": 4.91, "states_per_eV_and_atom": 0.364}, "HSE06": {"rho_lambda_1e-16_ohm_m2": {"along a": 8.5, "along b": 10.5, "along c": 10.8, "mean": 9.85}, "ballistic_conductance_1e15_S_m2": {"(001)": 0.69, "(100)": 0.843, "(010)": 0.749, "(110)": 0.763, "(101)": 0.837, "(011)": 0.745, "(111)": 0.766, "mean over all planes": 0.762}, "area_of_both_spins_per_A2": 31.0, "mean_speed_1e5_m_s": 5.79, "states_per_eV_and_atom": 0.295}}, "mean_rho_lambda": {"range_across_methods_as_percent_of_their_mean": 8.9, "over_copper's_in_the_same_functional": {"r²SCAN": 1.43, "PBEsol": 1.38, "RPBE": 1.35, "r²SCAN with spin–orbit coupling": 1.43, "LAK": 1.43, "TASK": 1.44, "HSE06": 1.5}}, "sheets_in_r²SCAN_at_0_K_with_at_least_1_percent_of_the_area": [{"copies": 1, "form": "open", "percent_of_the_area": 64.0, "mean_speed_1e5_m_s": 5.02}, {"copies": 1, "form": "open", "percent_of_the_area": 8.9, "mean_speed_1e5_m_s": 3.6}, {"copies": 1, "form": "open", "percent_of_the_area": 6.9, "mean_speed_1e5_m_s": 3.73}, {"copies": 4, "form": "closed, around electrons", "percent_of_the_area": 17.0, "mean_speed_1e5_m_s": 4.43}, {"copies": 2, "form": "closed, around electrons", "percent_of_the_area": 2.7, "mean_speed_1e5_m_s": 4.55}], "percent_of_the_projected_states_within_0.1_eV_of_the_Fermi_level_in_r²SCAN": {"V d": 91, "B p": 8}, "notes_on_the_results": {"doubts": ["In HSE06 the program warned of a possible lower state, with a gap or unpaired spins, though true metals can get that warning too. A search of the primitive cell found none."]}, "run_times": ["relaxation of the crystal, with no result as it ran out of memory, 3 runs: 486 to 701 s each on 32 vCPUs (AMD EPYC 9755, Intel Xeon).", "r²SCAN relaxation of the crystal, with a search for lower electronic states, in the DFT code (7 atoms): 82 s on one H100.", "PBEsol relaxation of the crystal, with a search for lower electronic states, in the DFT code (7 atoms): 85 s on one H100.", "RPBE relaxation of the crystal, with a search for lower electronic states, in the DFT code (7 atoms): 71 s on one H100.", "r²SCAN Fermi surface, in the DFT code (7 atoms): 91 s on 16 vCPUs (Intel Xeon 6975P-C).", "PBEsol Fermi surface, in the DFT code (7 atoms): 33 s on 16 vCPUs (AMD EPYC 9755).", "RPBE Fermi surface, in the DFT code (7 atoms): 48 s on 16 vCPUs (Intel Xeon 6975P-C).", "r²SCAN with spin–orbit coupling Fermi surface, in the DFT code (7 atoms): 163 s on 16 vCPUs (Intel Xeon 6975P-C).", "LAK Fermi surface, in the DFT code (7 atoms): 65 s on 16 vCPUs (Intel Xeon 6975P-C).", "TASK Fermi surface, in the DFT code (7 atoms): 39 s on 16 vCPUs (AMD EPYC).", "HSE06 Fermi surface, in the DFT code (7 atoms): 144 s on 16 vCPUs (Intel Xeon 6975P-C).", "HSE06 Fermi surface after a search for lower electronic states, in the DFT code (7 atoms): 1,202 s on 16 vCPUs (AMD EPYC)."]}